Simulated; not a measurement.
{"formula": "AcHBr2", "space_group": "P6_3/mmc", "property": "effective masses", "method": {"name": "r²SCAN+rVV10 without spin–orbit coupling or phonons, as the bare bands' conductivity masses, averaged over each edge's carriers at 300 K", "program": "The DFT code and BoltzTraP2 26.3.1"}, "notes": ["A carrier's mass is the harmonic mean over directions.", "The distance to the next band is the least at one k-point, among the states within 0.1 eV of the edge.", "The remaining notes are on the crystal's structure and ground state.", "The gap of a halide in r²SCAN+rVV10 is typically 25 to 35% too narrow, by our tests."], "caution": "Some of these results are doubtful; see the notes after them.", "values": {"electron_mass_mₑ": 0.83, "electron_masses_by_direction_mₑ": {"in the ab plane": 0.6, "along c": 3.3}, "electron_density_of_states_mass_mₑ": 0.97, "effective_density_of_conduction_states_at_300_K_per_cm3": 2.4e+19, "conduction_bottom_at": "Γ", "distance_to_the_next_conduction_band_eV": 0.0, "hole_mass_mₑ": 3.9, "hole_masses_by_direction_mₑ": {"in the ab plane": 4.0, "along c": 3.6}, "hole_density_of_states_mass_mₑ": 7.7, "effective_density_of_valence_states_at_300_K_per_cm3": 5.4e+20, "valence_top_at": "Γ", "distance_to_the_next_valence_band_eV": 0.0}, "structure": {"cell": {"a": 4.277, "c": 14.003}, "sites": [["Ac", "2b", 0, 0, 0.25], ["H", "2c", "1/3", "2/3", 0.25], ["Br", "4f", "1/3", "2/3", 0.6082]], "relaxed_in": "r²SCAN+rVV10", "starting_structure": "a guess, made by putting other elements into another crystal's structure, and relaxing or resizing it with learned potentials"}, "ground_state": {"method": "r²SCAN+rVV10", "program": "dft", "energy_above_hull_meV_per_atom": 0, "magnetic_order": "none"}, "notes_on_the_results": {"on_the_method": {"known_error": "We have no test on bands as narrow as its holes', whose masses depend strongly on the functional, and whose real carriers often hop as small polarons, while in our tests the electrons' masses of 12 semiconductors were 8% off HSE06's."}}, "run_times": {"this_property": ["r²SCAN+rVV10 single point with band energies, 3 runs (8 atoms, 54 k-points): from 14 s (bands at 28 k-points) to 20 s (bands at 51 k-points) on 4 vCPUs (Intel Xeon), summing to 50 s.", "r²SCAN+rVV10 single point with band energies, 4 runs (8 atoms, 54 k-points): from 9 s (bands at 210 k-points) to 15 s (bands at 320 k-points) on 16 vCPUs (Intel Xeon), summing to 48 s.", "BoltzTraP2, band interpolation and Boltzmann transport (8 atoms, 5 bands, 390 irreducible k-points): 19 s on 4 vCPUs (AMD EPYC).", "Together these used 17 vCPU-minutes."]}}